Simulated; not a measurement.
{"property": "segregation of a dopant, solute or vacancy to a planar fault", "host": "Ag", "host_structure": "fcc", "fault": "top of the slip by 1/6[1 1 -2] on (1 1 1)", "guest": "Au on a site of Ag", "series": ["Guests on sites of Ag at the top of the slip by 1/6[1 1 -2] on (1 1 1) in fcc Ag"], "definition": "A segregation energy is that of the cell with the guest at a site, less that with it at the reference, 10.7 Å from the fault's middle. A negative one means that the fault binds the guest. The crystal has slipped by 0.52 of the vector, where its energy is highest, so a negative one lowers the barrier to slip.", "method": "r²SCAN, with plane waves and PAW, in a fixed periodic cell of 108 sites, in which the faults lie 21 Å apart and the guest 10.1 Å from its images. The learned potential PET-MAD, which knows no charge, relaxed 15 starts, with the guest or its neighbours pushed off each site. r²SCAN relaxed every atom, from each ideal site, keeping each start's symmetry, with each atomic plane's centre held sideways. The plane waves faded out smoothly about a cutoff of 420 eV, with Gaussian smearing of 0.2 eV, and energies are taken to zero width. It was relaxed on 4×4×1 k-points, and its energy is on 6×6×2. The DFT code's search for lower electronic states ran on each final structure, on the coarser mesh, and included magnetic ones. PBEsol and RPBE repeated the main sites as single points on r²SCAN's structures, at 330 and 330 eV. The structures were scaled by 0.988 for PBEsol and 1.026 for RPBE, which brings the pure host to that functional's own volume. There is no spin–orbit coupling, and no vibration or temperature. Neighbours are listed out to 3.54 Å, or to 1.22 times the nearest one's distance if that is more.", "known_errors": "These segregation energies haven't been checked against measurements. Wider or longer cells, or denser k-meshes, moved the energies of ten substitutional solutes in nonmagnetic elemental metals by 0.005 eV (5%) on average, and at most by 0.02. Larger cells weren't tried in compounds. A search with three times the starts and no symmetry changed one of 13 cases drawn at random, none of them an interstitial, by over 0.01 eV. That was Ni in TiN, by 0.06, which can leave its site in several directions. A metal's expansion is an estimate, corrected by the finer mesh's stress and a guessed stiffness, and can differ by 0.05 Å from its relaxed structure's.", "segregation_energy_on_the_site_nearest_the_fault's_middle_eV": {"r2SCAN": 0.0, "PBEsol": 0.001, "RPBE": 0.001}, "agreement": "Every method is within 0.01 of zero.", "sites": [{"height_ang": -1.22, "segregation_energy_eV": {"r2SCAN": 0.0, "PBEsol": 0.001, "RPBE": 0.001}, "r2SCAN": {"without_the_guest": {"neighbours_ang": "2 Ag at 2.839, 9 Ag at 2.904, 1 Ag at 3.479, 1 Ag at 3.527", "bader_charge_e": 0.0}, "neighbours_ang": "2 Ag at 2.841, 9 Ag at 2.903, 1 Ag at 3.497", "move_off_the_site_ang": 0.01, "bader_charge_e": -0.37, "segregation_on_the_coarser_mesh_eV": 0.0}}, {"height_ang": -3.59, "segregation_energy_eV": {"r2SCAN": 0.002, "PBEsol": 0.002, "RPBE": 0.002}, "r2SCAN": {"without_the_guest": {"neighbours_ang": "12 Ag at 2.903", "bader_charge_e": 0.0}, "neighbours_ang": "12 Ag at 2.905", "move_off_the_site_ang": 0.0, "bader_charge_e": -0.37, "segregation_on_the_coarser_mesh_eV": 0.003}}, {"height_ang": -5.96, "segregation_energy_eV": {"r2SCAN": 0.0, "PBEsol": 0.0, "RPBE": 0.0}, "r2SCAN": {"without_the_guest": {"neighbours_ang": "12 Ag at 2.903", "bader_charge_e": 0.0}, "neighbours_ang": "12 Ag at 2.905", "move_off_the_site_ang": 0.0, "bader_charge_e": -0.37, "segregation_on_the_coarser_mesh_eV": 0.001}}, {"height_ang": -8.33, "segregation_energy_eV": {"r2SCAN": 0.0}, "r2SCAN": {"without_the_guest": {"neighbours_ang": "12 Ag at 2.903", "bader_charge_e": 0.0}, "neighbours_ang": "12 Ag at 2.905", "move_off_the_site_ang": 0.0, "bader_charge_e": -0.37, "segregation_on_the_coarser_mesh_eV": 0.0}}, {"height_ang": -10.7, "role": "the reference", "stands_at_eV": 0.0, "r2SCAN": {"without_the_guest": {"neighbours_ang": "12 Ag at 2.903", "bader_charge_e": 0.0}, "neighbours_ang": "12 Ag at 2.905", "move_off_the_site_ang": 0.0, "bader_charge_e": -0.37}}], "change_in_the_fault's_energy_for_each_percent_of_those_sites_mJ_per_m2": {"about": "It's an estimate for dilute guests spread at random, with no segregation. One part sums the energies on the 6 atomic planes of Ag nearest the fault, and is uncertain by about 0.7, from the reference alone. The other is from the fault's own stress, as each per cent changes the lattice by +0.003%, taken as alike along all axes.", "r2SCAN": 0.1, "its_parts": {"from_the_sites": 0.1, "from_the_lattice": 0.0}}, "relaxation_volume_at_the_reference_from_the_cell's_pressure_r2SCAN_ang3": 0.2, "clean_fault_r2SCAN": {"energy_mJ_per_m2": 103, "expansion_along_the_normal_ang": 0.07, "volume_for_each_site_ang3": 17.36}, "perfect_crystal_r2SCAN": {"space_group": "Fm-3m (225)", "unstrained_cell_to_which_the_indices_refer": {"a_ang": 4.105, "b_ang": 4.105, "c_ang": 4.105, "alpha": 90.0, "beta": 90.0, "gamma": 90.0}, "bulk_modulus_at_fixed_shape_and_sites_GPa": 103}, "structures_r2SCAN": {"about": "The atoms are those nearest the guest, in Å from it, with z along the fault's normal.", "cell_ang": [[8.708, -5.028, 0.0], [0.0, 10.055, 0.0], [0.755, 0.436, 21.407]], "at_a_height_of_-1.22_ang": ["Au 0.000 0.000 0.000", "Ag 0.752 -1.237 2.445", "Ag -0.696 1.270 2.445", "Ag 1.452 -0.839 -2.368", "Ag 0.000 1.677 -2.368", "Ag 1.453 2.513 0.008", "Ag 2.903 0.002 0.008", "Ag -1.453 -0.839 -2.369", "Ag -1.453 -2.514 0.009", "Ag 1.450 -2.515 0.005", "Ag -2.904 -0.001 0.009", "Ag -1.453 2.514 0.005", "Ag -2.157 -1.246 2.455", "Ag 2.215 1.279 2.454", "Ag 2.909 1.679 -2.370", "Ag -0.001 -3.359 -2.370", "Ag -2.910 1.679 -2.370", "Ag -0.699 -3.756 2.448", "Ag -3.602 1.273 2.448", "Ag 3.658 -1.240 2.448", "Ag 0.755 3.788 2.448", "Ag -0.698 -0.403 4.818", "Ag 2.204 -3.751 2.445", "Ag -2.146 3.785 2.445", "Ag -4.353 -0.836 -2.364", "Ag -2.900 -3.351 -2.364", "Ag 2.899 -3.352 -2.365", "Ag -1.453 4.187 -2.365", "Ag 1.451 0.838 -4.736", "Ag 0.000 -1.677 -4.736"], "at_the_reference": ["Au 0.000 0.000 0.000", "Ag 1.452 -2.515 0.000", "Ag -1.452 2.515 0.000", "Ag 1.452 0.838 2.372", "Ag 1.452 2.515 0.000", "Ag 2.905 0.000 0.000", "Ag -1.452 -0.838 -2.372", "Ag 0.000 -1.677 2.372", "Ag 1.452 -0.838 -2.372", "Ag -1.452 -2.515 0.000", "Ag -1.452 0.838 2.372", "Ag 0.000 1.677 -2.372", "Ag -2.905 0.000 0.000", "Ag 2.906 1.678 -2.374", "Ag -2.906 -1.678 2.374", "Ag 0.000 -3.356 -2.374", "Ag 2.907 -1.678 2.374", "Ag -2.907 1.678 -2.374", "Ag 0.000 3.356 2.374", "Ag 2.901 3.352 2.371", "Ag -4.353 -0.837 -2.371", "Ag 4.353 0.837 2.371", "Ag -2.901 -3.352 -2.371", "Ag 1.452 -4.188 2.371", "Ag 2.901 -3.352 -2.371", "Ag -2.901 3.352 2.371", "Ag -1.452 4.188 -2.371", "Ag 4.354 2.514 0.000", "Ag 0.000 5.028 0.000", "Ag -4.354 2.514 0.000"]}, "run_times": ["r²SCAN relaxation of the perfect crystal, in the DFT code (1 atoms): 11 s on 8 vCPUs (AMD EPYC).", "r²SCAN single points of the perfect crystal, in the DFT code (9 atoms): 43 s on 8 vCPUs (AMD EPYC).", "r²SCAN relaxations and single points along a slip, in the DFT code, 2 runs (9 atoms): 97 to 761 s each on 16 vCPUs (AMD EPYC).", "a search of a guest's sites and forms on the learned potential PET-MAD (108 atoms): 62 s on 16 vCPUs (AMD EPYC).", "r²SCAN runs of the wide cell without a guest, in the DFT code, 2 runs (108 atoms): 105 to 490 s each on 16 vCPUs (AMD EPYC, Intel Xeon).", "r²SCAN relaxation and single point of a guest at one site, in the DFT code, 5 runs (108 atoms): 808 to 2,065 s each on 16 vCPUs (AMD EPYC, AMD EPYC 9755, Intel Xeon, Intel Xeon 6975P-C, Intel Xeon Platinum 8488C).", "PBEsol search for the perfect crystal's volume, in the DFT code (1 atoms): 5 s on 8 vCPUs (AMD EPYC).", "PBEsol single points on r²SCAN's structures, in the DFT code, 4 runs (108 atoms): 195 to 495 s each on 16 vCPUs (AMD EPYC, AMD EPYC 9755, Intel Xeon 6975P-C).", "RPBE search for the perfect crystal's volume, in the DFT code (1 atoms): 6 s on 8 vCPUs (AMD EPYC).", "RPBE single points on r²SCAN's structures, in the DFT code, 4 runs (108 atoms): 319 to 644 s each on 16 vCPUs (AMD EPYC 9755, Intel Xeon, Intel Xeon 6975P-C, Intel Xeon Platinum 8259CL)."]}